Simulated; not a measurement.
{"formula": "SrGaPO", "space_group": "P6_3mc", "property": "dielectric response", "method": {"name": "r²SCAN perturbation theory, at 0 K", "program": "dft", "known_error": "In our tests against measurements, in r²SCAN, electronic permittivities of main-group and closed-shell compounds were typically 4% too high (65 crystals), and static ones under 20 were 4% off (85, mostly measured at room temperature)."}, "notes": ["The indices and the reflectance, at normal incidence, hold well below the gap and above the vibrations, and the polarisability is by Clausius and Mossotti's relation. A single permittivity is a mean over directions, and the single index and the reflectance follow from the mean electronic permittivity. The principal indices are listed lowest first, and the birefringence is their spread.", "Tensors have x along a and y in the plane of a and b, and a Born tensor is that of the atom at its site's listed position, with a row for each direction of the field.", "The listed frequencies are harmonic, at Γ and transverse, with each degenerate set given once. Stability away from Γ wasn't calculated.", "The static permittivity is for a cell that keeps its shape, so it leaves out any part from a piezoelectric strain.", "The remaining notes are on the crystal's structure and ground state.", "The gap in r²SCAN is typically 20 to 30% too narrow, by our tests."], "caution": "Some of these results are doubtful; see the notes after them.", "structure": {"cell": {"a": 3.932, "c": 11.705}, "sites": [["Sr", "2b", "1/3", "2/3", 0], ["Ga", "2a", 0, 0, 0.2289], ["P", "2b", "1/3", "2/3", 0.2979], ["O", "2a", 0, 0, 0.0703]], "relaxed_in": "r²SCAN", "starting_structure": "a guess, made by putting other elements into another crystal's structure, and relaxing or resizing it with learned potentials"}, "values": {"static_permittivity": 11.5, "electronic_permittivity": 6.24, "ionic_permittivity": 5.24, "refractive_index": 2.5, "principal_refractive_indices": [2.142, 2.659, 2.659], "birefringence": 0.517, "reflectance_below_the_gap": 0.183, "electronic_polarisability_Å3_per_formula_unit": 11.9, "static_permittivity_tensor": [[12.1, 0, 0], [0, 12.1, 0], [0, 0, 10.2]], "electronic_permittivity_tensor": [[7.07, 0, 0], [0, 7.07, 0], [0, 0, 4.59]], "born_charges_e": [{"site": "Sr", "mean": 2.54, "tensor": [[2.41, 0, 0], [0, 2.41, 0], [0, 0, 2.8]]}, {"site": "Ga", "mean": 2.47, "tensor": [[2.78, 0, 0], [0, 2.78, 0], [0, 0, 1.84]]}, {"site": "P", "mean": -2.46, "tensor": [[-2.95, 0, 0], [0, -2.95, 0], [0, 0, -1.5]]}, {"site": "O", "mean": -2.54, "tensor": [[-2.24, 0, 0], [0, -2.24, 0], [0, 0, -3.14]]}], "infrared_active_frequencies_cm-1": [110, 160, 286, 306, 342, 582], "permittivity_that_each_adds": [0.17, 1.37, 0.11, 2.37, 0.84, 0.38], "other_optical_frequencies_cm-1": [65, 92, 114, 158, 300, 307, 344, 656], "highest_polar_longitudinal_frequency_cm-1": 656}, "ground_state": {"method": "r²SCAN", "program": "dft", "energy_above_hull_meV_per_atom": 0, "magnetic_order": "none"}, "notes_on_the_results": {"notes": ["The k-mesh may be coarse for the vibrations. It wasn't refined further, since a small error in their forces would change the static permittivity by under 4%.", "Of the 5.24 that the ions add to the mean permittivity, 2.37 comes from the vibration at 306 cm⁻¹ (kinetic energy 68% P and 28% Ga), 1.37 from that at 160 cm⁻¹ (56% Sr, 21% Ga and 18% P) and 0.84 from that at 342 cm⁻¹ (87% O). The lowest vibration that adds 0.1 or more is at 110 cm⁻¹ (47% Sr, 37% Ga and 13% P), and adds 0.17. The polar vibrations' mean frequency, weighted by what each adds and taken over inverse squares, is 226 cm⁻¹.", "The lowest optical vibration's kinetic energy is 49% Sr, 33% Ga and 11% P, and the highest one's 87% O and 12% Ga."]}, "run_times": {"this_property": ["r²SCAN DFPT Γ-point phonons, permittivity and Born charges with their ground state (8 atoms, 147 k-points, 484-point k-mesh for the density and further k-points of its own for the field's response): 57 s on 16 vCPUs (AMD EPYC)."]}}